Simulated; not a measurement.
{"formula": "Y11Nb3O24", "space_group": "P1", "property": "Raman spectrum", "method": {"name": "harmonic modes at Γ, from force constants, Born charges and Raman tensors by perturbation theory in r²SCAN, with Placzek's formula for a powder's areas at 532 nm and 300 K, off resonance", "program": "The DFT code, with our own scripts for the modes, their symmetries and their areas", "known_error": "In our tests on 40 insulators, half of 110 measured Raman lines were met within 1.4%, and nine in ten within 7%; the line of largest area was the one that is measured strongest in 8 of 10 crystals (whose spectra we took from memory), and no efficiency was set against a measured one."}, "notes": ["Strongest means of largest area. Widths aren't calculated, and a narrow line may stand taller.", "Only a few kinds of bond are examined in naming a mode's motion, so it may also stretch others.", "Stability away from Γ wasn't calculated.", "The remaining notes are on the crystal's structure and ground state.", "In a wide-gap oxide of Ti, V, Nb, Ta, Mo or W, the gap in r²SCAN is typically 0 to 15% below the measured edge of absorption, by our tests."], "caution": "Some of these results are doubtful; see the notes after them.", "values": {"lines_allowed_by_symmetry": 111, "strongest_line_cm-1": 783, "strongest_line_percent_of_area": 8, "strongest_line_efficiency_1e-9_per_cm_per_sr": 62, "total_efficiency_1e-9_per_cm_per_sr": 820, "lines": [{"frequency_cm-1": 85, "symmetry": "A", "area_percent_of_strongest": 17, "kinetic_energy_and_motion": "Y 67%, Nb 18%, O 15%"}, {"frequency_cm-1": 95, "symmetry": "A", "area_percent_of_strongest": 32, "kinetic_energy_and_motion": "Y 71%, O 19%"}, {"frequency_cm-1": 99, "symmetry": "A", "area_percent_of_strongest": 95, "kinetic_energy_and_motion": "Nb 54%, Y 33%"}, {"frequency_cm-1": 107, "symmetry": "A", "area_percent_of_strongest": 17, "kinetic_energy_and_motion": "Y 79%"}, {"frequency_cm-1": 115, "symmetry": "A", "area_percent_of_strongest": 17, "kinetic_energy_and_motion": "Y 76%"}, {"frequency_cm-1": 117, "symmetry": "A", "area_percent_of_strongest": 36, "kinetic_energy_and_motion": "Y 66%, Nb 18%, O 16%"}, {"frequency_cm-1": 125, "symmetry": "A", "area_percent_of_strongest": 8, "kinetic_energy_and_motion": "Y 81%"}, {"frequency_cm-1": 130, "symmetry": "A", "area_percent_of_strongest": 8, "kinetic_energy_and_motion": "Y 73%, O 19%"}, {"frequency_cm-1": 134, "symmetry": "A", "area_percent_of_strongest": 7, "kinetic_energy_and_motion": "Y 74%, O 17%"}, {"frequency_cm-1": 138, "symmetry": "A", "area_percent_of_strongest": 3, "kinetic_energy_and_motion": "Y 73%"}, {"frequency_cm-1": 139, "symmetry": "A", "area_percent_of_strongest": 5, "kinetic_energy_and_motion": "Y 78%, O 16%"}, {"frequency_cm-1": 140, "symmetry": "A", "area_percent_of_strongest": 7, "kinetic_energy_and_motion": "Y 64%, Nb 25%"}, {"frequency_cm-1": 144, "symmetry": "A", "area_percent_of_strongest": 4, "kinetic_energy_and_motion": "Y 67%, Nb 24%"}, {"frequency_cm-1": 149, "symmetry": "A", "area_percent_of_strongest": 1, "kinetic_energy_and_motion": "Y 78%"}, {"frequency_cm-1": 151, "symmetry": "A", "area_percent_of_strongest": 2, "kinetic_energy_and_motion": "Y 89%"}, {"frequency_cm-1": 152, "symmetry": "A", "area_percent_of_strongest": 5, "kinetic_energy_and_motion": "Y 84%"}, {"frequency_cm-1": 157, "symmetry": "A", "area_percent_of_strongest": 4, "kinetic_energy_and_motion": "Y 79%, O 17%"}, {"frequency_cm-1": 161, "symmetry": "A", "area_percent_of_strongest": 2, "kinetic_energy_and_motion": "Y 87%"}, {"frequency_cm-1": 163, "symmetry": "A", "area_percent_of_strongest": 5, "kinetic_energy_and_motion": "Y 67%, O 20%"}, {"frequency_cm-1": 165, "symmetry": "A", "area_percent_of_strongest": 5, "kinetic_energy_and_motion": "Y 79%"}, {"frequency_cm-1": 167, "symmetry": "A", "area_percent_of_strongest": 2, "kinetic_energy_and_motion": "Y 52%, O 35%"}, {"frequency_cm-1": 174, "symmetry": "A", "area_percent_of_strongest": 6, "kinetic_energy_and_motion": "Y 68%, Nb 20%"}, {"frequency_cm-1": 179, "symmetry": "A", "area_percent_of_strongest": 16, "kinetic_energy_and_motion": "Y 77%"}, {"frequency_cm-1": 183, "symmetry": "A", "area_percent_of_strongest": 8, "kinetic_energy_and_motion": "Y 46%, O 33%, Nb 21%"}, {"frequency_cm-1": 186, "symmetry": "A", "area_percent_of_strongest": 21, "kinetic_energy_and_motion": "Y 70%, O 19%"}, {"frequency_cm-1": 189, "symmetry": "A", "area_percent_of_strongest": 9, "kinetic_energy_and_motion": "Y 57%, O 24%, Nb 19%"}, {"frequency_cm-1": 194, "symmetry": "A", "area_percent_of_strongest": 4, "kinetic_energy_and_motion": "O 52%, Y 28%, Nb 20%"}, {"frequency_cm-1": 201, "symmetry": "A", "area_percent_of_strongest": 9, "kinetic_energy_and_motion": "O 44%, Y 40%, Nb 17%"}, {"frequency_cm-1": 204, "symmetry": "A", "area_percent_of_strongest": 8, "kinetic_energy_and_motion": "O 42%, Y 39%, Nb 19%"}, {"frequency_cm-1": 207, "symmetry": "A", "area_percent_of_strongest": 5, "kinetic_energy_and_motion": "Y 41%, O 40%, Nb 19%"}, {"frequency_cm-1": 209, "symmetry": "A", "area_percent_of_strongest": 10, "kinetic_energy_and_motion": "Y 47%, O 41%"}, {"frequency_cm-1": 217, "symmetry": "A", "area_percent_of_strongest": 5, "kinetic_energy_and_motion": "O 45%, Y 41%"}, {"frequency_cm-1": 223, "symmetry": "A", "area_percent_of_strongest": 10, "kinetic_energy_and_motion": "Y 48%, O 35%, Nb 17%"}, {"frequency_cm-1": 224, "symmetry": "A", "area_percent_of_strongest": 8, "kinetic_energy_and_motion": "O 60%, Y 37%"}, {"frequency_cm-1": 231, "symmetry": "A", "area_percent_of_strongest": 10, "kinetic_energy_and_motion": "Y 46%, O 42%"}, {"frequency_cm-1": 233, "symmetry": "A", "area_percent_of_strongest": 12, "kinetic_energy_and_motion": "Y 46%, O 45%"}, {"frequency_cm-1": 239, "symmetry": "A", "area_percent_of_strongest": 13, "kinetic_energy_and_motion": "O 49%, Y 43%"}, {"frequency_cm-1": 244, "symmetry": "A", "area_percent_of_strongest": 8, "kinetic_energy_and_motion": "O 47%, Y 39%"}, {"frequency_cm-1": 247, "symmetry": "A", "area_percent_of_strongest": 6, "kinetic_energy_and_motion": "Y 58%, O 40%"}, {"frequency_cm-1": 255, "symmetry": "A", "area_percent_of_strongest": 9, "kinetic_energy_and_motion": "O 61%, Y 34%"}, {"frequency_cm-1": 257, "symmetry": "A", "area_percent_of_strongest": 16, "kinetic_energy_and_motion": "O 48%, Y 43%"}, {"frequency_cm-1": 259, "symmetry": "A", "area_percent_of_strongest": 7, "kinetic_energy_and_motion": "O 48%, Y 47%"}, {"frequency_cm-1": 260, "symmetry": "A", "area_percent_of_strongest": 5, "kinetic_energy_and_motion": "O 44%, Y 41%"}, {"frequency_cm-1": 272, "symmetry": "A", "area_percent_of_strongest": 8, "kinetic_energy_and_motion": "O 58%, Y 32%"}, {"frequency_cm-1": 275, "symmetry": "A", "area_percent_of_strongest": 7, "kinetic_energy_and_motion": "O 75%, Y 21%"}, {"frequency_cm-1": 276, "symmetry": "A", "area_percent_of_strongest": 3, "kinetic_energy_and_motion": "Y 60%, O 32%"}, {"frequency_cm-1": 282, "symmetry": "A", "area_percent_of_strongest": 8, "kinetic_energy_and_motion": "O 65%, Y 32%"}, {"frequency_cm-1": 288, "symmetry": "A", "area_percent_of_strongest": 5, "kinetic_energy_and_motion": "O 61%, Y 33%"}, {"frequency_cm-1": 291, "symmetry": "A", "area_percent_of_strongest": 11, "kinetic_energy_and_motion": "O 55%, Y 42%"}, {"frequency_cm-1": 296, "symmetry": "A", "area_percent_of_strongest": 4, "kinetic_energy_and_motion": "O 61%, Y 33%"}, {"frequency_cm-1": 299, "symmetry": "A", "area_percent_of_strongest": 4, "kinetic_energy_and_motion": "O 61%, Y 31%"}, {"frequency_cm-1": 312, "symmetry": "A", "area_percent_of_strongest": 9, "kinetic_energy_and_motion": "O 75%, Y 16%"}, {"frequency_cm-1": 313, "symmetry": "A", "area_percent_of_strongest": 8, "kinetic_energy_and_motion": "O 81%"}, {"frequency_cm-1": 322, "symmetry": "A", "area_percent_of_strongest": 4, "kinetic_energy_and_motion": "O 80%"}, {"frequency_cm-1": 323, "symmetry": "A", "area_percent_of_strongest": 5, "kinetic_energy_and_motion": "O 81%"}, {"frequency_cm-1": 328, "symmetry": "A", "area_percent_of_strongest": 10, "kinetic_energy_and_motion": "O 76%"}, {"frequency_cm-1": 331, "symmetry": "A", "area_percent_of_strongest": 6, "kinetic_energy_and_motion": "O 79%"}, {"frequency_cm-1": 332, "symmetry": "A", "area_percent_of_strongest": 11, "kinetic_energy_and_motion": "O 85%"}, {"frequency_cm-1": 339, "symmetry": "A", "area_percent_of_strongest": 19, "kinetic_energy_and_motion": "O 83%"}, {"frequency_cm-1": 344, "symmetry": "A", "area_percent_of_strongest": 11, "kinetic_energy_and_motion": "O 79%"}, {"frequency_cm-1": 347, "symmetry": "A", "area_percent_of_strongest": 18, "kinetic_energy_and_motion": "O 85%"}, {"frequency_cm-1": 350, "symmetry": "A", "area_percent_of_strongest": 29, "kinetic_energy_and_motion": "O 92%"}, {"frequency_cm-1": 357, "symmetry": "A", "area_percent_of_strongest": 31, "kinetic_energy_and_motion": "O 90%"}, {"frequency_cm-1": 363, "symmetry": "A", "area_percent_of_strongest": 10, "kinetic_energy_and_motion": "O 91%"}, {"frequency_cm-1": 365, "symmetry": "A", "area_percent_of_strongest": 11, "kinetic_energy_and_motion": "O 74%, Nb 18%"}, {"frequency_cm-1": 372, "symmetry": "A", "area_percent_of_strongest": 13, "kinetic_energy_and_motion": "O 92%"}, {"frequency_cm-1": 379, "symmetry": "A", "area_percent_of_strongest": 9, "kinetic_energy_and_motion": "O 81%"}, {"frequency_cm-1": 384, "symmetry": "A", "area_percent_of_strongest": 14, "kinetic_energy_and_motion": "O 93%"}, {"frequency_cm-1": 389, "symmetry": "A", "area_percent_of_strongest": 16, "kinetic_energy_and_motion": "O 90%"}, {"frequency_cm-1": 392, "symmetry": "A", "area_percent_of_strongest": 16, "kinetic_energy_and_motion": "O 91%"}, {"frequency_cm-1": 395, "symmetry": "A", "area_percent_of_strongest": 7, "kinetic_energy_and_motion": "O 92%"}, {"frequency_cm-1": 399, "symmetry": "A", "area_percent_of_strongest": 12, "kinetic_energy_and_motion": "O 90%"}, {"frequency_cm-1": 402, "symmetry": "A", "area_percent_of_strongest": 10, "kinetic_energy_and_motion": "O 91%"}, {"frequency_cm-1": 405, "symmetry": "A", "area_percent_of_strongest": 6, "kinetic_energy_and_motion": "O 92%"}, {"frequency_cm-1": 416, "symmetry": "A", "area_percent_of_strongest": 14, "kinetic_energy_and_motion": "O 93%"}, {"frequency_cm-1": 418, "symmetry": "A", "area_percent_of_strongest": 15, "kinetic_energy_and_motion": "O 93%"}, {"frequency_cm-1": 421, "symmetry": "A", "area_percent_of_strongest": 11, "kinetic_energy_and_motion": "O 90%"}, {"frequency_cm-1": 424, "symmetry": "A", "area_percent_of_strongest": 12, "kinetic_energy_and_motion": "O 89%"}, {"frequency_cm-1": 425, "symmetry": "A", "area_percent_of_strongest": 19, "kinetic_energy_and_motion": "O 91%"}, {"frequency_cm-1": 434, "symmetry": "A", "area_percent_of_strongest": 10, "kinetic_energy_and_motion": "O 92%"}, {"frequency_cm-1": 438, "symmetry": "A", "area_percent_of_strongest": 12, "kinetic_energy_and_motion": "O 92%"}, {"frequency_cm-1": 441, "symmetry": "A", "area_percent_of_strongest": 14, "kinetic_energy_and_motion": "O 93%"}, {"frequency_cm-1": 443, "symmetry": "A", "area_percent_of_strongest": 22, "kinetic_energy_and_motion": "O 97%"}, {"frequency_cm-1": 459, "symmetry": "A", "area_percent_of_strongest": 14, "kinetic_energy_and_motion": "O 94%"}, {"frequency_cm-1": 470, "symmetry": "A", "area_percent_of_strongest": 8, "kinetic_energy_and_motion": "O 95%"}, {"frequency_cm-1": 475, "symmetry": "A", "area_percent_of_strongest": 22, "kinetic_energy_and_motion": "O 96%"}, {"frequency_cm-1": 478, "symmetry": "A", "area_percent_of_strongest": 4, "kinetic_energy_and_motion": "O 96%"}, {"frequency_cm-1": 491, "symmetry": "A", "area_percent_of_strongest": 3, "kinetic_energy_and_motion": "O 96%"}, {"frequency_cm-1": 502, "symmetry": "A", "area_percent_of_strongest": 3, "kinetic_energy_and_motion": "O 97%"}, {"frequency_cm-1": 505, "symmetry": "A", "area_percent_of_strongest": 3, "kinetic_energy_and_motion": "O 97%; stretches Nb–O"}, {"frequency_cm-1": 516, "symmetry": "A", "area_percent_of_strongest": 2, "kinetic_energy_and_motion": "O 98%"}, {"frequency_cm-1": 523, "symmetry": "A", "area_percent_of_strongest": 5, "kinetic_energy_and_motion": "O 97%"}, {"frequency_cm-1": 529, "symmetry": "A", "area_percent_of_strongest": 3, "kinetic_energy_and_motion": "O 96%"}, {"frequency_cm-1": 536, "symmetry": "A", "area_percent_of_strongest": 3, "kinetic_energy_and_motion": "O 95%"}, {"frequency_cm-1": 538, "symmetry": "A", "area_percent_of_strongest": 2, "kinetic_energy_and_motion": "O 96%"}, {"frequency_cm-1": 546, "symmetry": "A", "area_percent_of_strongest": 5, "kinetic_energy_and_motion": "O 97%"}, {"frequency_cm-1": 553, "symmetry": "A", "area_percent_of_strongest": 2, "kinetic_energy_and_motion": "O 98%"}, {"frequency_cm-1": 559, "symmetry": "A", "area_percent_of_strongest": 3, "kinetic_energy_and_motion": "O 98%"}, {"frequency_cm-1": 570, "symmetry": "A", "area_percent_of_strongest": 6, "kinetic_energy_and_motion": "O 98%"}, {"frequency_cm-1": 579, "symmetry": "A", "area_percent_of_strongest": 2, "kinetic_energy_and_motion": "O 96%"}, {"frequency_cm-1": 590, "symmetry": "A", "area_percent_of_strongest": 3, "kinetic_energy_and_motion": "O 95%"}, {"frequency_cm-1": 598, "symmetry": "A", "area_percent_of_strongest": 8, "kinetic_energy_and_motion": "O 93%"}, {"frequency_cm-1": 610, "symmetry": "A", "area_percent_of_strongest": 3, "kinetic_energy_and_motion": "O 95%"}, {"frequency_cm-1": 623, "symmetry": "A", "area_percent_of_strongest": 7, "kinetic_energy_and_motion": "O 94%"}, {"frequency_cm-1": 651, "symmetry": "A", "area_percent_of_strongest": 2, "kinetic_energy_and_motion": "O 92%; stretches Nb–O"}, {"frequency_cm-1": 654, "symmetry": "A", "area_percent_of_strongest": 2, "kinetic_energy_and_motion": "O 91%; stretches Nb–O"}, {"frequency_cm-1": 659, "symmetry": "A", "area_percent_of_strongest": 1, "kinetic_energy_and_motion": "O 93%; stretches Nb–O"}, {"frequency_cm-1": 678, "symmetry": "A", "area_percent_of_strongest": 2, "kinetic_energy_and_motion": "O 92%; stretches Nb–O"}, {"frequency_cm-1": 719, "symmetry": "A", "area_percent_of_strongest": 68, "kinetic_energy_and_motion": "O 98%; stretches Nb–O"}, {"frequency_cm-1": 738, "symmetry": "A", "area_percent_of_strongest": 86, "kinetic_energy_and_motion": "O 99%; stretches Nb–O"}, {"frequency_cm-1": 783, "symmetry": "A", "area_percent_of_strongest": 100, "kinetic_energy_and_motion": "O 98%; stretches Nb–O"}], "optical_modes_by_where_symmetry_allows_them": {"Raman and infrared": "111A"}, "mean_electronic_permittivity": 4.27}, "structure": {"cell": {"a": 8.298, "b": 8.341, "c": 8.4, "alpha": 70.84, "beta": 72.43, "gamma": 71.55}, "sites": [["Y", "1a", 0, 0, 0], ["Y", "1a", 0.0204, 0.8065, 0.6688], ["Y", "1a", 0.1928, 0.3597, 0.8846], ["Y", "1a", 0.2224, 0.1716, 0.547], ["Y", "1a", 0.3222, 0.9756, 0.2096], ["Y", "1a", 0.4964, 0.4984, 0.4829], ["Y", "1a", 0.5272, 0.3044, 0.1543], ["Y", "1a", 0.6888, 0.8657, 0.3792], ["Y", "1a", 0.715, 0.6658, 0.0452], ["Y", "1a", 0.8331, 0.4644, 0.6923], ["Y", "1a", 0.8868, 0.1964, 0.3512], ["Nb", "1a", 0.1001, 0.5956, 0.2815], ["Nb", "1a", 0.4001, 0.6835, 0.8271], ["Nb", "1a", 0.6059, 0.0815, 0.7666], ["O", "1a", 0.0108, 0.3782, 0.4073], ["O", "1a", 0.034, 0.2408, 0.7827], ["O", "1a", 0.0963, 0.1706, 0.1104], ["O", "1a", 0.1175, 0.0065, 0.4537], ["O", "1a", 0.1865, 0.802, 0.1727], ["O", "1a", 0.2107, 0.8894, 0.7831], ["O", "1a", 0.2713, 0.5255, 0.0262], ["O", "1a", 0.2862, 0.5992, 0.6936], ["O", "1a", 0.3163, 0.4416, 0.3597], ["O", "1a", 0.3969, 0.2278, 0.6747], ["O", "1a", 0.4436, 0.0749, 0.354], ["O", "1a", 0.4725, 0.1635, 0.9811], ["O", "1a", 0.5074, 0.8576, 0.8767], ["O", "1a", 0.5357, 0.7502, 0.2789], ["O", "1a", 0.5816, 0.6678, 0.6145], ["O", "1a", 0.6076, 0.5138, 0.9248], ["O", "1a", 0.6816, 0.417, 0.2542], ["O", "1a", 0.6988, 0.2913, 0.6364], ["O", "1a", 0.7441, 0.9874, 0.5636], ["O", "1a", 0.777, 0.0915, 0.1902], ["O", "1a", 0.8136, 0.9446, 0.8689], ["O", "1a", 0.9042, 0.7136, 0.1715], ["O", "1a", 0.9418, 0.5673, 0.8504], ["O", "1a", 0.9678, 0.6764, 0.486]], "relaxed_in": "r²SCAN", "starting_structure": "a guess, made by putting other elements into another crystal's structure, and relaxing or resizing it with learned potentials"}, "ground_state": {"method": "r²SCAN", "program": "dft", "energy_above_hull_meV_per_atom": 0, "magnetic_order": "none"}, "notes_on_the_results": {"notes": ["The line at 99 cm⁻¹ is 95% as strong as the strongest, so a small error could make them change places.", "In the vibration at 783 cm⁻¹, with the largest move of an atom taken as 0.1 Å, the first-order changes of length include −0.02 to +0.10 Å for Nb–O (1.91 to 2.12 Å long, and changing most at 1.91) and −0.09 to +0.01 Å for Y–O (2.16 to 2.58 Å long, and changing most at 2.24).", "For the three strongest lines, the sites with at least 15% of the kinetic energy are: O5 (35%), O22 (22%) and O24 (16%) in the A line at 783 cm⁻¹; Nb1 (31%) in the A line at 99 cm⁻¹; O10 (24%), O18 (20%) and O19 (18%) in the A line at 738 cm⁻¹. An element's sites are numbered in the structure's order.", "Polar modes are given at their transverse frequencies, with only the Raman area that is scattered within about 15 cm⁻¹ of those. Their longitudinal and oblique waves scatter at other frequencies, up to 789 cm⁻¹, and are left out of the lines, the total and the shares."]}, "run_times": {"this_property": ["r²SCAN DFPT Γ-point phonons, permittivity and Born charges with their ground state (38 atoms, 3×3×3 k-mesh, further k-points of its own for the field's response): 6.2 min on 16 vCPUs (AMD EPYC).", "r²SCAN DFPT Raman tensors and χ⁽²⁾ with their ground state (38 atoms, 2×2×2 k-mesh, further k-points of its own for the field's response): 5.8 min on 16 vCPUs (AMD EPYC).", "Together these used 3.2 vCPU-hours."]}}